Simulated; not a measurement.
{"title": "Diffusion of Sb through MoSi₂, as an interstitial", "series": ["Guests in MoSi₂, between the sites", "Sb in silicides, between the sites"], "method": "Plane-wave PAW DFT in our DFT code, in a neutral periodic cell of the ideal crystal, of fixed size, at 0 K, with no zero-point energy or spin–orbit coupling. The learned potential PET-OMat-S 1.0 proposed starting structures, and gives none of the values. r²SCAN relaxed them with quicker settings: a 2×2×2 k-mesh, a smearing of 0.2 eV, coarser grids, larger cores for a host's late metals, and plane waves that fade out around 390 eV. r²SCAN's energies are single points at those structures, on a 5×5×5 mesh (interpolated from a coarser one) with that cutoff at 450 eV and a search for lower electronic and magnetic states, and are extrapolated from a smearing of 0.1 eV to none. PBEsol, RPBE and optB86b-vdW gave single points on the coarse mesh, with spin only where r²SCAN has moments and with those structures stretched to each one's own lattice, and take r²SCAN's correction for the mesh.", "search": "Since a low form had been set aside, a wider search let a displaced atom go about 6.2 Å from the guest, in place of 4.7. That one is kept. In it the potential found 16 forms and tried 112 paths between them. Over all the searches, r²SCAN made 44 relaxations, screened the saddles that could matter by single points, and made 31 climbing-image elastic bands, from bent starts. No saddle's vibrations were calculated. The search lets the guest push out a host atom that stays near, but adds no other defect to the ideal crystal. This is diffusion through the perfect lattice, while in a real film grain boundaries are often much faster.", "definitions": "The migration barrier is the highest saddle of the lowest path found on which the guest can travel without end, over the defect's lowest form. The highest saddle over the guest's own element is the solution energy plus the barrier. The guest comes from rhombohedral Sb. A relaxation volume is by how much the defect would swell the crystal at a fixed shape (which the bulk modulus also assumes), and directions are on the conventional cell's three axes.", "known_errors": "Interstitials' barriers in compounds haven't been checked against measurements. In tests, a final mesh 1.6 times as dense moved 9 barriers by 0.01 eV on average (0.4% of their size, and 0.03 eV at most), and 21 vacancies' formation energies by 0.03 eV on average (1.4% of their size, and 0.13 eV at most). Cells of twice the size moved 14 barriers by 0.09 eV on average (3.0% of their size, and 0.39 eV at most), and 12 vacancies' formation energies by 0.07 eV on average (2.3% of their size, and 0.29 eV at most). VASP in our DFT code's place moved 7 barriers by 0.01 eV on average (0.3% of their size, and 0.02 eV at most), and 4 vacancies' formation energies by 0.01 eV on average (0.3% of their size, and 0.02 eV at most). The search can miss a lower path or form. Of 53 routes that a test searched again, twice as hard and with other potentials, 4 ended with a saddle or a resting form over 0.1 eV lower, and 2 with one that much higher, by up to 23% of the barrier. ", "host": {"name": "MoSi₂", "structure": "tetragonal MoSi₂ type", "space_group": "I4/mmm (139)", "r²SCAN lattice constants, Å": [3.202, 3.202, 7.819], "r²SCAN bulk modulus, GPa": 219, "supercell": "192 sites, at least 15.01 Å from their images", "formation energy, eV per atom": {"r²SCAN": -0.47, "PBEsol": -0.6, "RPBE": -0.46, "optB86b-vdW": -0.46}, "r²SCAN mean Bader charges, e": {"Mo": 0.15, "Si": -0.08}, "r²SCAN chemical potentials, in eV from the pure elements'": {"Mo-rich": {"Mo": 0.0, "Si": -0.71}, "Si-rich": {"Mo": -1.41, "Si": 0.0}}}, "values": {"migration barrier, eV": {"r²SCAN": 2.9, "PBEsol": 2.9, "RPBE": 2.75, "optB86b-vdW": 2.75}, "solution energy, eV": {"r²SCAN": 7.65, "PBEsol": 7.36, "RPBE": 7.23, "optB86b-vdW": 7.15}, "highest saddle over the guest's own element, eV": {"r²SCAN": 10.55, "PBEsol": 10.26, "RPBE": 9.98, "optB86b-vdW": 9.9}, "directions": "That barrier is for travel within the (0 0 1) plane or any equivalent.", "migration barrier in all three dimensions (an upper bound), eV": {"r²SCAN": 4.04, "PBEsol": 4.12, "RPBE": 3.82, "optB86b-vdW": 3.82}, "agreement": "r²SCAN, PBEsol, RPBE and optB86b-vdW put the migration barrier from 2.75 to 2.90 eV, a spread of 5% of r²SCAN's value."}, "rates": {"about": "Each is log₁₀ of a rate in s⁻¹, as ν exp(−E/kT) with that functional's energy. ν is 3 THz, the frequency in a sine-shaped well of the limiting hop's r²SCAN height, length and mass. That leaves out the entropy and the number of equivalent hops, which can add two or more decades, and an error of 0.1 eV is 0.75 decades at 400 °C.", "one interstitial's passages over the highest saddle": {"100 °C": {"r²SCAN": -26.6, "PBEsol": -26.8, "RPBE": -24.7, "optB86b-vdW": -24.7}, "400 °C": {"r²SCAN": -9.2, "PBEsol": -9.3, "RPBE": -8.1, "optB86b-vdW": -8.1}, "800 °C": {"r²SCAN": -1.1, "PBEsol": -1.2, "RPBE": -0.5, "optB86b-vdW": -0.5}}}, "the lowest form, in r²SCAN": {"form": "The guest is on a site of Si, 0.04 Å from its centre. Empty or shared site: Si (2.5 Å from the guest). An atom of Si (2.8 Å from the guest) lies off the sites, 2.25 Å from an atom of Si. An atom of Si (3.4 Å from the guest) lies off the sites, 2.2 Å from an atom of Si.", "guest's nearest atoms' distances, Å": {"Mo": [2.69, 2.69, 2.69, 2.69, 2.69], "Si": [2.74, 2.74, 2.75, 2.76, 2.85, 3.22, 3.23, 3.23, 3.26, 3.4]}, "guest's moment, μB": 0.0, "relaxation volume, Å³": 28.6, "atoms around the guest (x y z from it, Å)": "Mo -1.70 1.65 -1.27; Mo 1.70 1.65 -1.27; Mo -1.68 -1.69 -1.26; Mo 1.68 -1.69 -1.26; Mo 0.00 -0.01 2.69; Si -1.67 1.65 1.41; Si 1.67 1.65 1.41; Si -1.67 -1.68 1.41; Si 1.67 -1.68 1.41; Si 0.00 -0.79 -2.74; Si 0.00 3.22 0.05; Si -3.23 -0.01 0.04; Si 3.23 -0.01 0.04; Si 0.00 -3.26 0.05; Si 0.00 1.43 -3.08"}, "the highest saddle, in r²SCAN": {"on a hop in which": "an atom of Si moves 2.72 Å, an atom of Si moves 2.72 Å, the guest moves 2.51 Å, an atom of Si moves 1.76 Å and an atom of Si moves 1.76 Å", "guest's nearest atoms' distances, Å": {"Si": [2.41, 2.41, 2.46, 2.5], "Mo": [2.64, 2.64, 2.65, 2.78]}, "guest's Bader charge, e": -0.74, "guest's Bader volume, Å³": 19.1, "guest's moment, μB": 0.0, "relaxation volume, Å³": 35.7, "atoms around the guest (x y z from it, Å)": "Si -0.19 2.32 0.65; Si -0.19 -2.32 0.65; Si -2.41 0.00 -0.49; Si 2.49 0.00 -0.25; Mo -0.19 1.80 -1.92; Mo -0.19 -1.80 -1.92; Mo 1.57 0.00 2.13; Mo -1.86 0.00 2.07; Si 1.38 0.00 -3.07"}, "path": {"about": "Energies here are r²SCAN's with the quicker settings, over form A, which is the lowest with the final ones. These hops can be repeated without end, and each round advances the guest by 2.26 Å along [1 -1 0] on average.", "forms": {"A": {"energy, eV": 0.0, "form": "The guest is on a site of Si, 0.04 Å from its centre. Empty or shared site: Si (2.5 Å from the guest). An atom of Si (2.8 Å from the guest) lies off the sites, 2.25 Å from an atom of Si. An atom of Si (3.4 Å from the guest) lies off the sites, 2.2 Å from an atom of Si."}, "B": {"energy, eV": 0.29, "form": "The guest is on a site of Si, 0.05 Å from its centre. An atom of Si (5.8 Å from the guest) lies off the sites, 2.19 Å from an atom of Si."}, "C": {"energy, eV": 0.4, "form": "The guest is on a site of Si, 0.07 Å from its centre. An atom of Si (4.9 Å from the guest) lies off the sites, 2.17 Å from an atom of Si."}}, "hops": [{"from": "A", "to": "B", "in which": "an atom of Si moves 1.96 Å, an atom of Si moves 1.6 Å and an atom of Si moves 1.44 Å", "top, eV": 0.56}, {"from": "B", "to": "C", "in which": "an atom of Si moves 2.44 Å, an atom of Si moves 1.75 Å and an atom of Si moves 1.71 Å", "top, eV": 2.32}, {"from": "C", "to": "C", "in which": "an atom of Si moves 2.72 Å, an atom of Si moves 2.72 Å, the guest moves 2.51 Å, an atom of Si moves 1.76 Å and an atom of Si moves 1.76 Å", "top, eV": 2.88}, {"from": "C", "to": "B", "in which": "an atom of Si moves 2.44 Å, an atom of Si moves 1.75 Å and an atom of Si moves 1.71 Å", "top, eV": 2.32}, {"from": "B", "to": "A", "in which": "an atom of Si moves 1.96 Å, an atom of Si moves 1.6 Å and an atom of Si moves 1.44 Å", "top, eV": 0.56}, {"from": "A", "to": "A", "in which": "an atom of Si moves 0.75 Å and an atom of Si moves 0.75 Å", "top, eV": 0.01}]}, "run_times": ["r²SCAN relaxation of the perfect supercell, in our DFT code (192 atoms): 129 s on 16 vCPUs (AMD EPYC).", "r²SCAN single points at the full cutoff, on the fine mesh with a search for lower electronic states, and on the coarse mesh, in our DFT code (192 atoms): 718 s on 32 vCPUs (AMD EPYC).", "single points in PBEsol, RPBE, optB86b-vdW, in our DFT code (192 atoms): 216 s on 8 vCPUs (AMD EPYC).", "relaxations of a reference crystal or molecule in each functional, in our DFT code, 8 runs (1 to 8 atoms): 5 to 59 s each on 8 vCPUs (AMD EPYC).", "a search for forms and paths with the learned potential PET-OMat-S 1.0, which only proposes structures, 2 runs (193 atoms): 1,452 to 2,969 s each on 8 vCPUs (AMD EPYC, Intel Xeon).", "a stretch of the search for the lowest path, which is many r²SCAN relaxations and elastic bands, in our DFT code, 2 runs (193 atoms): 596 to 952 s each on one H100.", "r²SCAN single points at the full cutoff, on the fine mesh with a search for lower electronic states, and on the coarse mesh, in our DFT code, 3 runs (193 atoms): 51 to 65 s each on one H100.", "single points in PBEsol, RPBE, optB86b-vdW, in our DFT code (193 atoms): 37 s on one H100."]}